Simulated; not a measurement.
{"formula": "AcBiV2O8", "space_group": "I-4m2", "property": "band gap", "method": {"name": "HSE06, without phonons or spin–orbit coupling, but for the values that name the coupling", "program": "dft"}, "notes": ["HSE06's band edges were sought on its k-mesh, at points where the ground state's bands lie at or near their edges, and where its own levels pointed to a narrower gap. So a place that symmetry doesn't fix is usually taken from those bands, and is only rough.", "The change that spin–orbit coupling makes to the gap is from HSE06 made self-consistent with it.", "Coordinates of k are in the reciprocal axes of the conventional cell."], "values": {"band_gap_eV": 4.57, "gap_type": "indirect", "valence_top_at": "zone-boundary point k = (0.5, 0.5, 0.5)", "conduction_bottom_at": "near k = (0, 0, 0.53)", "least_direct_gap_eV": 4.8, "least_direct_gap_at": "near k = (0.1, 0, 0.48)", "band_gap_with_spin_orbit_eV": 4.1, "least_direct_gap_with_spin_orbit_eV": 4.28}, "structure": {"cell": {"a": 7.485, "c": 6.577}, "sites": [["Bi", "2a", 0, 0, 0], ["Ac", "2c", 0, 0.5, 0.25], ["V", "2b", 0, 0, 0.5], ["V", "2d", 0, 0.5, 0.75], ["O", "8i", 0.1729, 0, 0.6705], ["O", "8i", 0.3193, 0, 0.0895]], "relaxed_in": "r²SCAN", "starting_structure": "a guess, made by putting other elements into another crystal's structure, and relaxing or resizing it with learned potentials"}, "ground_state": {"method": "r²SCAN", "program": "dft", "energy_above_hull_meV_per_atom": 20, "band_gap_eV": 3.59, "band_gap_with_spin_orbit_eV": 3.23, "magnetic_order": "none"}, "notes_on_the_results": {"on_the_method": {"known_error": "In our tests on 35 oxides of early transition metals to which it gave over 4 eV, HSE06's gap was always wider than the measured one, mostly an edge of absorption, by 1.0 eV on average."}}, "run_times": {"this_property": ["HSE06 single point with band energies, 2 runs (12 atoms, 3×3×3 k-mesh): 30 s (bands at 7 k-points) and 33 s (bands at 4 k-points) on 16 vCPUs (Intel Xeon).", "HSE06+SOC single point with band energies (12 atoms, 3×3×3 k-mesh, bands at 4 k-points): 8.3 min on 32 vCPUs (Intel Xeon).", "Together these used 4.7 vCPU-hours."]}}